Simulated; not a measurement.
{"material": "Amm2 BaTiO₃(010) on P4₂/mnm SnO₂(100)", "family": "junctions of semiconductors and insulators", "design": {"substrate": "SnO2", "film": "BaTiO3 Amm2", "fit": 1}, "method": "One abrupt interface between two stoichiometric slabs in vacuum, at 0 K, with the film strained to the substrate. Indices are on the axes of each space group's standard setting. Each crystal was relaxed beforehand in r²SCAN+rVV10 in VASP. The learned potential PET-MAD ranked its faces and endings, and with D3 chose the arrangement, and but for magnetic metals and some other magnets set the film's thinning and inner displacements and each slab's far face, which DFT holds as they are. r²SCAN+rVV10 in our DFT code (PAW, 480 eV, dipole correction) relaxed up to 6 Å on each side of the interface, and the same atoms of each slab alone, for up to three pairs of endings. The values are those of the pair with the highest work of separation less the cost of its two cuts, which is the potential's less what the bare slabs gain in DFT. Band edges are those of the unstrained bulk crystals in HSE06, plus any spin–orbit shift from r²SCAN in VASP, lined up by the atoms' potentials in each slab's middle, and followed to the interface along any field there.", "check_against_measurements": {"summary": "The valence offsets were compared with published measurements on 103 pairs, whatever face was measured, and the conduction offsets on 40, many of them derived from measured gaps. They were 0.91 and 0.93 eV off (root mean square). Half of the valence offsets were within 0.38 eV, but 19 missed by over 1 eV, and the worst by 3.9 eV. Sorted afterwards, those with a face that is said to be made neutral by a partly filled plane, or with a warning of a field, did no better than predicting no change, and those with a gap of over 6 eV were about 1.2 eV off. The work and the dipole are unchecked. About a fifth of the library was added after this comparison: most of its magnets, ordered alloys and semimetals, every crystal of over 24 atoms, and those with Pr, Nd or a noble gas.", "properties": {"valence offset": {"bar": "missed, with a mean error in a change of 0.92 eV, against a bar of 0.35 and 1.76 for predicting no change", "least_change_taken_as_resolved": "0.95 eV"}, "conduction offset": {"bar": "missed, with a mean error in a change of 0.70 eV, against a bar of 0.35 and 1.42 for predicting no change", "least_change_taken_as_resolved": "0.95 eV"}}}, "warnings": ["Nothing tests how far the two crystals would react in time, or whether this interface could be grown. Other faces, endings or oxygen contents can give very different values."], "caution": "Some of these results are doubtful; see the notes after them.", "substrate": {"formula": "SnO2", "space_group": "P4_2/mnm", "lattice_lengths_A": [4.752, 4.752, 3.205], "face": "(100)", "cells_in_the_ending": 1, "outer_planes_before_relaxing": "O, Sn at 0.9 Å, O at 1.8 Å, O at 2.4 Å", "on_the_relaxed_bare_face": "each element's outermost atom lies at a depth of 0.0 Å for O and 1.0 Å for Sn", "hse06_gap_eV": 2.85, "r2scan_rvv10_gap_without_spin_orbit_coupling_eV": 1.75, "spin_orbit_coupling_included": true, "bare_ionisation_energy_eV": 9.28, "bare_electron_affinity_eV": 6.43}, "film": {"formula": "BaTiO3", "space_group": "Amm2", "lattice_lengths_A": [3.972, 5.668, 5.683], "face": "(010)", "cells_in_the_ending": 1, "outer_planes_before_relaxing": "O, BaTiO at 1.4 Å, O₂ at 2.8 Å (the cut goes through a plane of O₂, and leaves it partly filled, with O)", "on_the_relaxed_bare_face": "each element's outermost atom lies at a depth of 0.0 Å for O, 1.0 Å for Ba and 1.2 Å for Ti", "note": "The lattice lengths are the unstrained crystal's, and the bare levels the strained film's.", "hse06_gap_eV": 3.52, "r2scan_rvv10_gap_without_spin_orbit_coupling_eV": 2.44, "spin_orbit_coupling_included": true, "bare_ionisation_energy_eV": 6.97, "bare_electron_affinity_eV": 3.45}, "fit": "2 cells of BaTiO₃(010) on 3 of SnO₂(100), with [001] along [01-1], in 45.7 Å² and 142 atoms; the film is strained by +2.9% and −1.6% in the plane and −0.1% along its normal", "values": {"valence_offset_eV": 0.51, "conduction_offset_eV": 1.17, "work_of_separation_J_per_m2": 1.5, "shortest_distance_across_A": 2.01, "interface_dipole_eV": -1.8, "alignment": "staggered (type II), with the lower conduction edge in SnO₂ and the higher valence edge in BaTiO₃"}, "standard_errors": {}, "definitions": {"valence_offset_eV": "The film's valence edge less the substrate's.", "conduction_offset_eV": "The film's conduction edge less the substrate's.", "work_of_separation_J_per_m2": "The energy to part the interface into two relaxed slabs, with the film still strained.", "shortest_distance_across_A": "The shortest distance between an atom of the substrate and one of the film.", "interface_dipole_eV": "How far joining raises the film's levels against the substrate's, from where a common vacuum level puts them."}, "search": ["the learned potential PET-MAD, with D3's dispersion, relaxed 32 placings, and has a work of separation of 1.47 J/m² for this one", "SnO₂ ends, before relaxing and in one cell of its face, in O, Sn at 0.9 Å, O at 1.8 Å, O at 2.4 Å", "BaTiO₃ ends, before relaxing and in one cell of its face, in O, BaTiO at 1.4 Å, O₂ at 2.8 Å (the cut goes through a plane of O₂, and leaves it partly filled, with O)"], "other_endings": [], "bonding": "shortest distance across 2.01 Å (O–Sn, the film's atom first); contacts within 1.17 times their covalent radii and 0.7 Å of both atoms' shortest: O–Sn 4.4 per nm² at 2.01–2.05 Å, Ti–O 4.4 per nm² at 2.10–2.53 Å, Ba–O 6.6 per nm² at 2.58–3.11 Å", "structure": {"cell_A": [[3.205, 4.752, 0.0], [-6.41, 4.752, 0.0], [0.0, 0.0, 51.84]], "symbols": "O Sn O O Sn O O Sn O O Sn O O Sn O O Sn O O Sn O O Sn O O Sn O O Sn O O Sn O O Sn O O Sn O O Sn O O Sn O O Sn O O Sn O O Sn O O Sn O O Sn O O Sn O O Sn O O Sn O O Sn O O Ba Ti O O O Ba Ti O O O Ba Ti O O O Ba Ti O O O Ba Ti O O O Ba Ti O O O Ba Ti O O O Ba Ti O O O Ba Ti O O O Ba Ti O O O Ba Ti O O O Ba Ti O O O Ba Ti O O O Ba Ti O O", "substrate_atoms": 72, "positions_from_the_learned_potential_A": [[-3.21, 6.48, 6.51], [-1.6, 7.07, 7.54], [-3.2, 8.18, 8.4], [-1.6, 5.72, 9.06], [-3.21, 4.76, 9.94], [-4.81, 3.82, 10.85], [-3.2, 6.2, 11.4], [-1.6, 7.13, 12.31], [-3.2, 8.05, 13.24], [-1.6, 5.68, 13.77], [-3.2, 4.75, 14.69], [-4.81, 3.83, 15.61], [-3.2, 6.2, 16.14], [-1.6, 7.13, 17.07], [-3.2, 8.05, 17.99], [-1.6, 5.68, 18.52], [-3.2, 4.75, 19.44], [-4.81, 3.82, 20.35], [-3.25, 6.18, 20.93], [-1.61, 7.1, 21.75], [-3.19, 8.07, 22.71], [-1.59, 5.71, 23.23], [-3.2, 4.74, 23.97], [-4.68, 3.87, 24.96], [-0.0, 1.73, 6.51], [-4.81, 7.07, 7.54], [0.0, 3.43, 8.4], [-4.81, 5.72, 9.06], [-0.0, 0.01, 9.94], [1.6, 3.82, 10.85], [0.0, 1.45, 11.4], [1.6, 2.38, 12.31], [0.0, 3.3, 13.24], [-4.81, 5.68, 13.77], [0.0, 0.0, 14.69], [1.6, 3.83, 15.61], [-0.0, 1.45, 16.14], [1.6, 2.38, 17.07], [0.0, 3.3, 17.99], [-4.81, 5.68, 18.52], [0.0, 0.0, 19.44], [1.6, 3.85, 20.39], [0.02, 1.45, 20.93], [1.57, 2.44, 21.86], [-0.06, 3.38, 22.82], [-4.84, 5.82, 23.35], [-3.2, 9.39, 24.24], [1.43, 3.64, 25.21], [-0.0, 6.48, 6.51], [-1.6, 2.32, 7.54], [-3.2, 3.43, 8.4], [1.6, 5.72, 9.06], [-0.0, 4.76, 9.94], [-1.6, 3.82, 10.85], [0.0, 6.2, 11.4], [-1.6, 2.38, 12.31], [-3.2, 3.3, 13.24], [1.6, 5.68, 13.77], [-0.0, 4.75, 14.69], [-1.6, 3.83, 15.61], [0.0, 6.2, 16.14], [-1.6, 2.38, 17.07], [-3.2, 3.3, 17.99], [1.6, 5.68, 18.52], [-0.0, 4.75, 19.44], [-1.6, 3.83, 20.37], [0.03, 6.19, 20.9], [-1.57, 2.35, 21.82], [-3.18, 3.26, 22.66], [1.64, 5.71, 23.41], [-0.01, 4.88, 24.35], [-1.81, 4.47, 25.47], [-0.25, 7.25, 45.33], [-4.28, 4.86, 44.28], [-1.0, 6.28, 44.1], [-2.77, 7.1, 44.19], [-0.32, 7.17, 42.68], [-1.95, 4.72, 42.81], [-2.71, 7.26, 41.31], [-2.69, 3.81, 41.37], [-4.3, 4.8, 41.37], [-1.93, 4.79, 39.95], [-0.33, 7.17, 39.9], [-4.28, 4.88, 38.51], [-1.03, 6.13, 38.51], [-2.73, 7.19, 38.51], [-0.33, 7.17, 37.12], [-1.94, 4.79, 37.07], [-2.68, 7.25, 35.68], [-2.64, 3.76, 35.68], [-4.33, 4.82, 35.68], [-1.93, 4.79, 34.29], [-0.33, 7.17, 34.24], [-4.28, 4.88, 32.84], [-1.03, 6.13, 32.85], [-2.73, 7.19, 32.85], [-0.32, 7.15, 31.46], [-1.92, 4.78, 31.41], [-2.71, 7.28, 30.0], [-2.67, 3.81, 30.02], [-4.28, 4.76, 30.05], [-1.93, 4.82, 28.61], [-0.33, 7.21, 28.46], [-4.29, 4.87, 27.26], [-1.13, 6.14, 27.18], [-2.73, 7.11, 27.07], [-0.08, 6.43, 25.72], [2.95, 4.87, 45.33], [-1.08, 2.48, 44.28], [2.2, 3.91, 44.1], [0.44, 4.72, 44.19], [2.88, 4.8, 42.68], [1.25, 2.34, 42.81], [0.5, 4.89, 41.31], [0.51, 1.44, 41.37], [-1.09, 2.42, 41.37], [1.27, 2.42, 39.95], [2.87, 4.79, 39.9], [-1.08, 2.5, 38.51], [2.17, 3.76, 38.51], [0.48, 4.82, 38.51], [2.87, 4.79, 37.12], [1.27, 2.42, 37.07], [0.53, 4.88, 35.68], [0.57, 1.38, 35.68], [-1.12, 2.44, 35.68], [1.27, 2.42, 34.29], [2.87, 4.79, 34.24], [-1.08, 2.5, 32.84], [2.17, 3.76, 32.85], [0.48, 4.82, 32.85], [2.88, 4.78, 31.5], [1.28, 2.41, 31.38], [0.53, 4.89, 30.05], [0.5, 1.43, 29.95], [-1.11, 2.43, 29.99], [1.3, 2.34, 28.57], [2.92, 4.76, 28.68], [-1.16, 2.56, 27.13], [2.08, 3.92, 27.15], [0.5, 4.68, 27.46], [-0.16, 0.52, 26.15]], "relaxed_positions_A": [[-3.21, 6.48, 6.51], [-1.6, 7.07, 7.54], [-3.2, 8.18, 8.4], [-1.6, 5.72, 9.06], [-3.21, 4.76, 9.94], [-4.81, 3.82, 10.85], [-3.2, 6.2, 11.4], [-1.6, 7.13, 12.31], [-3.2, 8.05, 13.24], [-1.6, 5.68, 13.77], [-3.2, 4.75, 14.69], [-4.81, 3.83, 15.61], [-3.2, 6.2, 16.14], [-1.6, 7.13, 17.07], [-3.2, 8.05, 17.99], [-1.6, 5.68, 18.52], [-3.2, 4.75, 19.44], [-4.81, 3.81, 20.34], [-3.25, 6.19, 20.91], [-1.61, 7.1, 21.75], [-3.19, 8.08, 22.69], [-1.6, 5.7, 23.21], [-3.21, 4.72, 23.97], [-4.68, 3.85, 24.94], [-0.0, 1.73, 6.51], [-4.81, 7.07, 7.54], [0.0, 3.43, 8.4], [-4.81, 5.72, 9.06], [-0.0, 0.01, 9.94], [1.6, 3.82, 10.85], [0.0, 1.45, 11.4], [1.6, 2.38, 12.31], [0.0, 3.3, 13.24], [-4.81, 5.68, 13.77], [0.0, 0.0, 14.69], [1.6, 3.83, 15.61], [0.0, 1.45, 16.14], [1.6, 2.38, 17.07], [0.0, 3.3, 17.99], [-4.81, 5.68, 18.52], [0.0, 0.0, 19.44], [1.6, 3.84, 20.37], [0.02, 1.45, 20.91], [1.57, 2.45, 21.87], [-0.06, 3.38, 22.8], [-4.83, 5.82, 23.34], [-3.21, 9.38, 24.24], [1.45, 3.64, 25.18], [-0.0, 6.48, 6.51], [-1.6, 2.32, 7.54], [-3.2, 3.43, 8.4], [1.6, 5.72, 9.06], [-0.0, 4.76, 9.94], [-1.6, 3.82, 10.85], [0.0, 6.2, 11.4], [-1.6, 2.38, 12.31], [-3.2, 3.3, 13.24], [1.6, 5.68, 13.77], [0.0, 4.75, 14.69], [-1.6, 3.83, 15.61], [0.0, 6.2, 16.14], [-1.6, 2.38, 17.07], [-3.2, 3.3, 17.99], [1.6, 5.68, 18.52], [0.0, 4.75, 19.44], [-1.6, 3.82, 20.35], [0.03, 6.19, 20.88], [-1.57, 2.35, 21.82], [-3.18, 3.27, 22.63], [1.64, 5.72, 23.39], [-0.01, 4.88, 24.35], [-1.81, 4.44, 25.44], [-0.24, 7.27, 45.33], [-4.27, 4.88, 44.27], [-0.99, 6.31, 44.1], [-2.76, 7.12, 44.18], [-0.31, 7.2, 42.67], [-1.94, 4.74, 42.81], [-2.7, 7.29, 41.3], [-2.68, 3.84, 41.36], [-4.29, 4.82, 41.36], [-1.92, 4.82, 39.94], [-0.32, 7.19, 39.89], [-4.27, 4.9, 38.5], [-1.02, 6.16, 38.5], [-2.71, 7.22, 38.5], [-0.32, 7.19, 37.11], [-1.92, 4.82, 37.06], [-2.67, 7.28, 35.67], [-2.62, 3.78, 35.67], [-4.32, 4.84, 35.67], [-1.92, 4.82, 34.28], [-0.32, 7.19, 34.23], [-4.27, 4.9, 32.84], [-1.02, 6.16, 32.84], [-2.71, 7.22, 32.84], [-0.31, 7.17, 31.44], [-1.91, 4.8, 31.4], [-2.7, 7.29, 30.0], [-2.67, 3.82, 30.03], [-4.27, 4.78, 30.04], [-1.93, 4.82, 28.6], [-0.33, 7.21, 28.46], [-4.29, 4.87, 27.27], [-1.13, 6.14, 27.19], [-2.72, 7.11, 27.06], [-0.09, 6.42, 25.71], [2.96, 4.89, 45.33], [-1.07, 2.51, 44.27], [2.21, 3.93, 44.1], [0.45, 4.74, 44.18], [2.89, 4.82, 42.67], [1.26, 2.37, 42.81], [0.51, 4.91, 41.3], [0.52, 1.46, 41.36], [-1.08, 2.45, 41.36], [1.28, 2.44, 39.94], [2.88, 4.82, 39.89], [-1.06, 2.53, 38.5], [2.18, 3.78, 38.5], [0.49, 4.84, 38.5], [2.89, 4.82, 37.11], [1.28, 2.44, 37.06], [0.54, 4.9, 35.67], [0.58, 1.4, 35.67], [-1.11, 2.47, 35.67], [1.28, 2.44, 34.28], [2.88, 4.82, 34.23], [-1.06, 2.53, 32.84], [2.18, 3.78, 32.84], [0.49, 4.84, 32.84], [2.89, 4.8, 31.47], [1.29, 2.43, 31.37], [0.53, 4.9, 30.04], [0.5, 1.44, 29.96], [-1.1, 2.44, 29.98], [1.3, 2.35, 28.56], [2.92, 4.76, 28.65], [-1.16, 2.55, 27.13], [2.09, 3.91, 27.16], [0.5, 4.67, 27.45], [-0.15, 0.52, 26.14]], "largest_force_eV_per_A": 0.044}, "notes_on_the_results": {"warnings": ["BaTiO₃'s bare levels, and so the dipole, are those of its partly filled plane, and may be far from a real surface's. So may the line-up, where the crystals hardly bond."]}, "run_times": ["structure search with the learned potential PET-MAD and D3 (142 atoms): 294 s on 16 vCPUs (Intel Xeon).", "r²SCAN+rVV10 potentials and edges of a bulk crystal in our DFT code, 2 runs (5 to 6 atoms): 6 to 17 s each on 16 vCPUs (Intel Xeon).", "HSE06 band edges of a bulk crystal in our DFT code, 2 runs (5 to 6 atoms): 5 to 19 s each on 16 vCPUs (AMD EPYC, Intel Xeon).", "r²SCAN+rVV10 relaxation of a slab in our DFT code, 3 runs (70 to 142 atoms): 50 to 739 s each on 16 vCPUs (AMD EPYC, Intel Xeon).", "r²SCAN+rVV10 single point of a slab in our DFT code, 3 runs (70 to 142 atoms): 51 to 260 s each on 16 vCPUs (AMD EPYC)."]}